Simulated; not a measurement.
{"material": "P6₃/mmc NiSb(0001) on P4₂/nmc Zn₃P₂(101)", "family": "metals on semiconductors and insulators", "design": {"substrate": "Zn3P2", "film": "NiSb", "fit": 1}, "method": "One abrupt interface between two stoichiometric slabs in vacuum, at 0 K, with the film strained to the substrate. Indices are on the axes of each space group's standard setting. Each crystal was relaxed beforehand in r²SCAN+rVV10 in VASP. The learned potential PET-MAD ranked its faces and endings, and with D3 chose the arrangement, and but for magnetic metals and some other magnets set the film's thinning and inner displacements and each slab's far face, which DFT holds as they are. r²SCAN+rVV10 in our DFT code (PAW, 480 eV, dipole correction) relaxed up to 6 Å on each side of the interface, and the same atoms of each slab alone, for up to three pairs of endings. The values are those of the pair with the highest work of separation less the cost of its two cuts, which is the potential's less what the bare slabs gain in DFT. That pair's bare film is then compared, by its shape, with a table, made once beforehand, of the substrates that this library's calculations relaxed for the same cut of its face. Here the most like of them lies clearly above the lowest in a cell that tiles this one, of those with no more paired anions. So the film is also started from that lowest slab, strained to fit, and relaxed and run in the same way as the search's. It ends 0.97 J/m² lower, so the work of separation, the film's bare levels and the dipole are that film's. Band edges are those of the unstrained bulk crystals in HSE06, plus any spin–orbit shift, lined up by the atoms' potentials in each slab's middle, and followed to the interface along any field there. The spin–orbit shifts of Zn₃P₂ are from r²SCAN in VASP.", "check_against_measurements": {"summary": "The barriers were compared with published measurements on 249 pairs, whatever face was measured and with a pair's two barriers related by its measured gap, and were 0.45 eV off for electrons and 0.53 for holes (root mean square), with the largest misses on wide gaps. Their differences between two substrates under one metal beat predicting none, though for electrons only narrowly without the gaps of over 5 eV, but those between two metals on one substrate didn't: they were 0.44 eV off against 0.38, though 70% of those measured at 0.2 eV or more had the right sign. The works were compared with those of 62 pairs, mostly from liquid drops on ceramics or glass and then raised by 28% (the median by which the solid metals' calculated surface energies exceed their liquids' measured surface tensions), and were 0.76 J/m² too high on average, most of all on nitrides, SiC and diamond, and their differences were worse than predicting none (1.04 against 0.54 J/m²). The dipole is unchecked. Where two metals' barriers were calculated to differ by 0.65 eV or more, the measured difference was typically a third of that, so a ranking of metals is the calculation's, and may not hold in real contacts. The 25 electron barriers that were calculated at 0.6 eV or less, with 1.5 eV or more for holes, were 0.5 eV too low on average. About a fifth of the library was added after this comparison: most of its magnets, ordered alloys and semimetals, every crystal of over 24 atoms, and those with Pr, Nd or a noble gas. Eleven electron barriers with those metals, seven of them Cr's, were then 0.77 eV off, or 0.43 without Cr on BN, which was 2.2 eV too low. Three more were stopped unfinished.", "properties": {"electron barrier": {"bar": "missed, with an error in a change of substrate of 0.63 eV, against a bar of 0.40 and 1.31 for predicting no change", "least_change_taken_as_resolved": "0.65 eV"}, "hole barrier": {"bar": "missed, with an error in a change of substrate of 0.80 eV, against a bar of 0.40 and 1.71 for predicting no change", "least_change_taken_as_resolved": "0.8 eV"}}, "failed": {"a barrier's change between two metals on one substrate": "an error of 0.44 eV, against a bar of 0.40 and 0.38 for predicting no change", "work of separation": "an error in a change of 1.04 J/m², against a bar of 0.45 and 0.54 for predicting no change"}}, "known_limit": "Against measurements of liquid metals on crystals with a gap, this method's works of separation did worse than predicting no change. They are those of ideal, clean faces, and can be many times the measured ones, above all on diamond, SiC and nitrides.", "warnings": ["Only those faces of Zn₃P₂ that have small cells were tried, so it may have one of lower energy.", "Nothing tests how far the two crystals would react in time, or whether this interface could be grown. Other faces, endings or oxygen contents can give very different values."], "caution": "Some of these results are doubtful; see the notes after them.", "substrate": {"formula": "Zn3P2", "space_group": "P4_2/nmc", "lattice_lengths_A": [7.996, 7.996, 11.306], "face": "(101)", "cells_in_the_ending": 1, "outer_planes_before_relaxing": "Zn₃, Zn₄ at 0.4 Å, P₈ at 1.0 Å, Zn₅ at 1.9 Å", "on_the_relaxed_bare_face": "each element's outermost atom lies at a depth of 0.0 Å for Zn and 0.4 Å for P", "hse06_gap_eV": 1.17, "r2scan_rvv10_gap_without_spin_orbit_coupling_eV": 0.67, "spin_orbit_coupling_included": true, "bare_ionisation_energy_eV": 4.78, "bare_electron_affinity_eV": 3.61}, "film": {"formula": "NiSb", "space_group": "P6_3/mmc", "lattice_lengths_A": [3.915, 3.915, 5.102], "face": "(0001)", "cells_in_the_ending": 1, "outer_planes_before_relaxing": "Ni, Sb at 1.3 Å, Ni at 2.6 Å", "on_the_relaxed_bare_face": "each element's outermost atom lies at a depth of 0.0 Å for Ni and 0.5 Å for Sb", "note": "The lattice lengths are the unstrained crystal's, and the bare levels the strained film's.", "bare_work_function_eV": 4.71}, "fit": "8 cells of NiSb(0001) on 1 of Zn₃P₂(101), with [11-20] along [010], in 110.7 Å² and 240 atoms; the film is strained by +2.1% and +2.1% in the plane and −1.8% along its normal", "values": {"electron_barrier_eV": 0.78, "hole_barrier_eV": 0.39, "work_of_separation_J_per_m2": 1.75, "shortest_distance_across_A": 2.16, "interface_dipole_eV": 0.32}, "standard_errors": {"electron_barrier_eV": 0.08, "hole_barrier_eV": 0.08, "work_of_separation_J_per_m2": 0.02, "interface_dipole_eV": 0.04}, "definitions": {"electron_barrier_eV": "The substrate's conduction edge less the Fermi level.", "hole_barrier_eV": "The Fermi level less the substrate's valence edge.", "work_of_separation_J_per_m2": "The energy to part the interface into two relaxed slabs, with the film still strained.", "shortest_distance_across_A": "The shortest distance between an atom of the substrate and one of the film.", "interface_dipole_eV": "How far joining raises the film's levels against the substrate's, from where a common vacuum level puts them.", "standard_errors": "Rough allowances for tied endings or joined cells, a field in a slab, charge in r²SCAN's bands or a semimetal's gap on the k-mesh. They aren't statistical, and leave out the method's own error."}, "search": ["the learned potential PET-MAD, with D3's dispersion, relaxed 64 placings of 4 pairs of endings, and has a work of separation of 2.72 J/m² for this one, against its own bare slabs", "Zn₃P₂ ends, before relaxing and in one cell of its face, in Zn₃, Zn₄ at 0.4 Å, P₈ at 1.0 Å, Zn₅ at 1.9 Å", "NiSb ends, before relaxing and in one cell of its face, in Ni, Sb at 1.3 Å, Ni at 2.6 Å"], "other_endings": ["with Zn₃P₂ ending in Zn₅, P₈ at 1.0 Å, Zn₄ at 1.6 Å, Zn₃ at 1.9 Å, the search's own cells rank 0.06 J/m² behind in the same DFT, and that pair was taken no further", "another pair of endings ties with the first, in this ranking or in the potential's alone, so its values could have come first"], "bonding": "shortest distance across 2.16 Å (Ni–P, the film's atom first); contacts within 1.17 times their covalent radii and 0.7 Å of both atoms' shortest: Ni–P 7.2 per nm² at 2.16–2.18 Å, Ni–Zn 19.0 per nm² at 2.53–2.73 Å", "structure": {"cell_A": [[7.996, 0.0, 0.0], [0.0, 13.848, 0.0], [0.0, 0.0, 50.4]], "symbols": "Zn Zn Zn Zn Zn Zn Zn P P P P P P P P Zn Zn Zn Zn Zn Zn Zn Zn Zn Zn P P P P P P P P Zn Zn Zn Zn Zn Zn Zn Zn Zn Zn Zn Zn Zn Zn P P P P P P P P Zn Zn Zn Zn Zn Zn Zn Zn Zn Zn P P P P P P P P Zn Zn Zn Zn Zn Zn Zn Zn Zn Zn Zn Zn Zn Zn P P P P P P P P Zn Zn Zn Zn Zn Zn Zn Zn Zn Zn P P P P P P P P Zn Zn Zn Zn Zn Zn Zn Zn Zn Zn Zn Zn Zn Zn P P P P P P P P Zn Zn Zn Zn Zn Zn Zn Zn Zn Zn P P P P P P P P Zn Zn Zn Zn Zn Zn Zn Sb Ni Sb Ni Sb Ni Sb Ni Sb Ni Sb Ni Sb Ni Sb Ni Sb Ni Sb Ni Sb Ni Sb Ni Sb Ni Sb Ni Sb Ni Sb Ni Sb Ni Sb Ni Sb Ni Sb Ni Sb Ni Sb Ni Sb Ni Sb Ni Sb Ni Sb Ni Sb Ni Sb Ni Sb Ni Sb Ni Sb Ni Sb Ni Sb Ni Sb Ni Sb Ni Sb Ni Sb Ni Sb Ni Sb Ni Sb Ni", "substrate_atoms": 160, "positions_from_the_learned_potential_A": [[3.99, 0.08, 6.88], [2.08, 3.5, 7.1], [5.92, 3.5, 7.11], [5.96, 10.29, 7.25], [2.04, 10.29, 7.25], [7.99, 7.03, 7.22], [3.99, 6.86, 7.3], [7.99, 9.31, 7.44], [1.93, 5.78, 7.42], [2.08, 12.67, 7.36], [5.91, 12.67, 7.35], [6.05, 5.79, 7.43], [7.99, 2.3, 7.28], [4.0, 9.17, 7.46], [4.0, 2.3, 7.31], [7.99, 12.01, 8.42], [0.01, 4.31, 8.56], [6.54, 0.8, 8.51], [1.45, 0.81, 8.51], [4.0, 11.92, 8.63], [7.99, 9.01, 9.77], [4.0, 2.48, 9.68], [5.74, 5.92, 9.79], [2.25, 5.92, 9.79], [4.0, 8.91, 9.81], [7.99, 4.65, 10.79], [3.99, 4.6, 10.71], [8.0, 11.59, 10.73], [2.04, 1.19, 10.76], [1.96, 8.09, 10.79], [6.03, 8.09, 10.79], [5.96, 1.19, 10.76], [4.0, 11.5, 10.89], [0.0, 0.03, 11.3], [4.0, 13.8, 11.32], [6.02, 10.58, 11.43], [1.97, 10.58, 11.43], [1.74, 3.37, 11.63], [6.26, 3.37, 11.63], [0.0, 6.74, 11.73], [4.0, 4.8, 13.04], [2.26, 8.16, 13.14], [5.74, 8.16, 13.14], [5.97, 0.95, 13.34], [2.02, 0.95, 13.34], [0.0, 11.6, 13.47], [4.0, 11.52, 13.53], [0.0, 0.04, 13.98], [1.97, 10.37, 13.99], [2.03, 3.44, 13.99], [5.97, 3.44, 13.99], [6.03, 10.37, 13.99], [0.0, 6.89, 14.04], [4.0, 13.81, 14.04], [4.0, 6.88, 14.05], [0.0, 2.63, 14.92], [0.0, 9.02, 14.95], [6.26, 5.6, 14.95], [1.74, 5.6, 14.95], [4.0, 2.54, 14.98], [0.0, 13.61, 16.31], [5.74, 10.55, 16.34], [2.26, 10.55, 16.34], [4.0, 7.14, 16.34], [4.0, 13.53, 16.37], [0.0, 9.27, 17.25], [4.0, 9.26, 17.26], [0.0, 2.34, 17.26], [2.03, 5.79, 17.3], [1.97, 12.71, 17.3], [6.03, 12.71, 17.3], [5.97, 5.79, 17.3], [4.0, 2.26, 17.31], [0.0, 4.63, 17.76], [4.0, 4.55, 17.82], [6.02, 1.35, 17.95], [1.97, 1.35, 17.95], [1.74, 7.99, 18.16], [6.26, 7.99, 18.16], [0.0, 11.36, 18.26], [4.0, 9.41, 19.57], [2.26, 12.78, 19.67], [5.74, 12.78, 19.67], [5.97, 5.57, 19.87], [2.02, 5.57, 19.87], [0.0, 2.37, 20.0], [4.0, 2.29, 20.06], [0.0, 4.66, 20.51], [1.97, 1.14, 20.52], [2.03, 8.06, 20.52], [5.97, 8.06, 20.52], [6.03, 1.14, 20.52], [0.0, 11.51, 20.57], [4.0, 4.58, 20.57], [4.0, 11.5, 20.57], [0.0, 7.24, 21.45], [0.0, 13.63, 21.48], [6.26, 10.22, 21.48], [1.74, 10.22, 21.48], [4.0, 7.16, 21.51], [0.0, 4.38, 22.84], [4.0, 11.75, 22.87], [5.74, 1.32, 22.87], [2.26, 1.32, 22.87], [4.0, 4.3, 22.9], [0.0, 0.04, 23.78], [4.0, 0.03, 23.79], [0.0, 6.95, 23.79], [2.03, 10.4, 23.83], [1.97, 3.48, 23.83], [6.03, 3.48, 23.83], [5.97, 10.4, 23.83], [4.0, 6.88, 23.84], [0.0, 9.25, 24.29], [4.0, 9.17, 24.35], [6.02, 5.97, 24.48], [1.97, 5.97, 24.48], [1.74, 12.61, 24.68], [6.26, 12.61, 24.68], [0.0, 2.12, 24.78], [4.0, 0.18, 26.09], [2.26, 3.55, 26.19], [5.74, 3.55, 26.19], [5.96, 10.2, 26.37], [2.03, 10.2, 26.37], [7.99, 7.01, 26.5], [4.0, 6.9, 26.6], [7.99, 9.31, 26.98], [1.95, 5.75, 27.03], [2.03, 12.68, 27.04], [5.97, 12.68, 27.04], [6.04, 5.75, 27.03], [7.99, 2.29, 27.09], [4.0, 9.21, 27.06], [4.0, 2.26, 27.09], [0.0, 11.89, 27.99], [0.02, 4.42, 28.0], [6.28, 0.98, 27.99], [1.69, 0.97, 28.0], [4.0, 11.85, 28.05], [7.98, 9.03, 29.31], [5.79, 5.94, 29.39], [2.21, 5.95, 29.39], [3.99, 2.54, 29.37], [3.99, 9.03, 29.41], [7.98, 4.77, 30.31], [3.99, 4.68, 30.33], [0.01, 11.51, 30.29], [2.06, 1.2, 30.3], [1.97, 8.12, 30.3], [6.01, 8.11, 30.3], [5.94, 1.2, 30.3], [4.01, 11.45, 30.32], [7.99, 0.02, 31.04], [4.0, 13.81, 31.05], [6.02, 10.46, 31.17], [1.99, 10.46, 31.18], [1.94, 3.46, 31.25], [6.05, 3.45, 31.24], [7.99, 6.94, 31.39], [3.99, 2.33, 43.52], [1.99, 1.18, 42.35], [1.99, 3.49, 41.19], [1.99, 1.18, 39.85], [3.99, 2.33, 38.63], [1.99, 1.18, 37.37], [1.99, 3.49, 36.12], [2.0, 1.17, 34.9], [3.99, 2.28, 33.58], [1.95, 1.13, 32.45], [1.99, 5.8, 43.52], [7.99, 4.64, 42.35], [7.99, 6.95, 41.19], [7.99, 4.64, 39.85], [1.99, 5.79, 38.63], [7.99, 4.64, 37.37], [7.99, 6.95, 36.12], [7.99, 4.66, 34.89], [2.02, 5.81, 33.53], [8.0, 4.58, 32.46], [7.99, 2.33, 43.52], [5.99, 1.18, 42.35], [5.99, 3.49, 41.19], [5.99, 1.18, 39.85], [7.99, 2.33, 38.63], [5.99, 1.18, 37.37], [5.99, 3.49, 36.12], [5.98, 1.17, 34.9], [7.99, 2.31, 33.6], [6.03, 1.13, 32.45], [5.99, 5.8, 43.52], [3.99, 4.64, 42.35], [3.99, 6.95, 41.19], [3.99, 4.64, 39.85], [5.99, 5.79, 38.63], [3.99, 4.64, 37.37], [3.99, 6.95, 36.13], [3.99, 4.63, 34.9], [5.96, 5.81, 33.53], [4.0, 4.53, 32.48], [3.99, 9.26, 43.52], [1.99, 8.1, 42.35], [1.99, 10.41, 41.19], [1.99, 8.1, 39.85], [3.99, 9.26, 38.63], [1.99, 8.1, 37.37], [2.0, 10.41, 36.13], [2.0, 8.1, 34.9], [3.99, 9.23, 33.51], [1.9, 8.18, 32.47], [1.99, 12.72, 43.52], [7.99, 11.56, 42.35], [7.99, 0.02, 41.19], [7.99, 11.57, 39.85], [1.99, 12.72, 38.63], [7.99, 11.56, 37.37], [7.99, 0.03, 36.14], [7.99, 11.58, 34.91], [2.0, 12.71, 33.6], [7.99, 11.62, 32.45], [7.99, 9.26, 43.52], [5.99, 8.1, 42.35], [5.99, 10.41, 41.19], [5.99, 8.1, 39.85], [7.99, 9.26, 38.63], [5.99, 8.1, 37.37], [5.99, 10.41, 36.13], [5.98, 8.1, 34.91], [7.99, 9.31, 33.62], [6.08, 8.17, 32.47], [5.99, 12.72, 43.52], [3.99, 11.56, 42.35], [3.99, 0.02, 41.19], [3.99, 11.57, 39.85], [5.99, 12.72, 38.63], [3.99, 11.56, 37.37], [3.99, 0.02, 36.14], [3.99, 11.53, 34.9], [5.99, 12.71, 33.6], [3.99, 11.6, 32.46]], "relaxed_positions_A": [[3.99, 0.08, 6.88], [2.08, 3.5, 7.1], [5.92, 3.5, 7.11], [5.96, 10.29, 7.25], [2.04, 10.29, 7.25], [7.99, 7.03, 7.22], [3.99, 6.86, 7.3], [7.99, 9.31, 7.44], [1.93, 5.78, 7.42], [2.08, 12.67, 7.36], [5.91, 12.67, 7.35], [6.05, 5.79, 7.43], [7.99, 2.3, 7.28], [4.0, 9.17, 7.46], [4.0, 2.3, 7.31], [7.99, 12.01, 8.42], [0.01, 4.31, 8.56], [6.54, 0.8, 8.51], [1.45, 0.81, 8.51], [4.0, 11.92, 8.63], [7.99, 9.01, 9.77], [4.0, 2.48, 9.68], [5.74, 5.92, 9.79], [2.25, 5.92, 9.79], [4.0, 8.91, 9.81], [7.99, 4.65, 10.79], [3.99, 4.6, 10.71], [8.0, 11.59, 10.73], [2.04, 1.19, 10.76], [1.96, 8.09, 10.79], [6.03, 8.09, 10.79], [5.96, 1.19, 10.76], [4.0, 11.5, 10.89], [0.0, 0.03, 11.3], [4.0, 13.8, 11.32], [6.02, 10.58, 11.43], [1.97, 10.58, 11.43], [1.74, 3.37, 11.63], [6.26, 3.37, 11.63], [0.0, 6.74, 11.73], [4.0, 4.8, 13.04], [2.26, 8.16, 13.14], [5.74, 8.16, 13.14], [5.97, 0.95, 13.34], [2.02, 0.95, 13.34], [0.0, 11.6, 13.47], [4.0, 11.52, 13.53], [0.0, 0.04, 13.98], [1.97, 10.37, 13.99], [2.03, 3.44, 13.99], [5.97, 3.44, 13.99], [6.03, 10.37, 13.99], [0.0, 6.89, 14.04], [4.0, 13.81, 14.04], [4.0, 6.88, 14.05], [0.0, 2.63, 14.92], [0.0, 9.02, 14.95], [6.26, 5.6, 14.95], [1.74, 5.6, 14.95], [4.0, 2.54, 14.98], [0.0, 13.61, 16.31], [5.74, 10.55, 16.34], [2.26, 10.55, 16.34], [4.0, 7.14, 16.34], [4.0, 13.53, 16.37], [0.0, 9.27, 17.25], [4.0, 9.26, 17.26], [0.0, 2.34, 17.26], [2.03, 5.79, 17.3], [1.97, 12.71, 17.3], [6.03, 12.71, 17.3], [5.97, 5.79, 17.3], [4.0, 2.26, 17.31], [0.0, 4.63, 17.76], [4.0, 4.55, 17.82], [6.02, 1.35, 17.95], [1.97, 1.35, 17.95], [1.74, 7.99, 18.16], [6.26, 7.99, 18.16], [0.0, 11.36, 18.26], [4.0, 9.41, 19.57], [2.26, 12.78, 19.67], [5.74, 12.78, 19.67], [5.97, 5.57, 19.87], [2.02, 5.57, 19.87], [0.0, 2.37, 20.0], [4.0, 2.29, 20.06], [0.0, 4.66, 20.51], [1.97, 1.14, 20.52], [2.03, 8.06, 20.52], [5.97, 8.06, 20.52], [6.03, 1.14, 20.52], [0.0, 11.51, 20.57], [4.0, 4.58, 20.57], [4.0, 11.5, 20.57], [0.0, 7.24, 21.45], [0.0, 13.63, 21.48], [6.26, 10.22, 21.48], [1.74, 10.22, 21.48], [4.0, 7.16, 21.51], [0.0, 4.38, 22.84], [4.0, 11.75, 22.87], [5.74, 1.32, 22.87], [2.26, 1.32, 22.87], [4.0, 4.3, 22.9], [0.0, 0.04, 23.78], [4.0, 0.03, 23.79], [0.0, 6.95, 23.79], [2.03, 10.4, 23.83], [1.97, 3.48, 23.83], [6.03, 3.48, 23.83], [5.97, 10.4, 23.83], [4.0, 6.88, 23.84], [0.0, 9.25, 24.29], [4.0, 9.17, 24.35], [6.02, 5.97, 24.48], [1.97, 5.97, 24.48], [1.74, 12.61, 24.68], [6.26, 12.61, 24.68], [0.0, 2.12, 24.78], [4.0, 0.18, 26.09], [2.26, 3.55, 26.19], [5.74, 3.55, 26.19], [5.97, 10.19, 26.38], [2.02, 10.19, 26.38], [8.0, 7.0, 26.52], [4.0, 6.92, 26.66], [7.99, 9.29, 27.01], [1.96, 5.75, 27.05], [2.02, 12.68, 27.05], [5.98, 12.68, 27.06], [6.03, 5.75, 27.05], [8.0, 2.3, 27.1], [4.0, 9.22, 27.08], [4.0, 2.26, 27.09], [-0.0, 11.9, 28.02], [0.0, 4.43, 28.0], [6.28, 0.99, 28.0], [1.7, 0.98, 28.01], [4.0, 11.85, 28.05], [7.99, 9.03, 29.34], [5.79, 5.93, 29.43], [2.2, 5.93, 29.43], [3.99, 2.52, 29.38], [3.99, 9.03, 29.44], [7.99, 4.75, 30.33], [4.0, 4.67, 30.35], [-0.0, 11.52, 30.33], [2.05, 1.19, 30.33], [1.97, 8.12, 30.33], [6.01, 8.12, 30.33], [5.94, 1.19, 30.33], [4.0, 11.46, 30.34], [7.99, 0.02, 31.11], [4.0, 13.81, 31.09], [6.01, 10.49, 31.22], [1.98, 10.49, 31.22], [1.93, 3.43, 31.28], [6.06, 3.43, 31.27], [7.99, 6.93, 31.42], [4.0, 2.32, 43.56], [2.0, 1.17, 42.4], [2.0, 3.47, 41.23], [1.99, 1.17, 39.89], [3.99, 2.32, 38.67], [2.0, 1.17, 37.42], [1.99, 3.5, 36.13], [2.0, 1.17, 34.95], [3.99, 2.28, 33.61], [1.97, 1.13, 32.5], [2.0, 5.78, 43.56], [7.99, 4.63, 42.4], [7.99, 6.94, 41.23], [7.99, 4.63, 39.89], [2.0, 5.78, 38.67], [7.99, 4.63, 37.42], [7.99, 6.96, 36.13], [7.99, 4.66, 34.93], [2.02, 5.79, 33.57], [7.99, 4.58, 32.5], [7.99, 2.32, 43.56], [6.0, 1.17, 42.4], [5.99, 3.47, 41.23], [5.99, 1.17, 39.89], [7.99, 2.32, 38.67], [5.99, 1.17, 37.42], [6.0, 3.5, 36.13], [5.99, 1.17, 34.95], [7.99, 2.29, 33.62], [6.02, 1.13, 32.5], [5.99, 5.78, 43.56], [4.0, 4.63, 42.4], [4.0, 6.94, 41.23], [3.99, 4.63, 39.89], [5.99, 5.78, 38.67], [3.99, 4.63, 37.42], [3.99, 6.95, 36.13], [3.99, 4.63, 34.94], [5.97, 5.79, 33.57], [3.99, 4.54, 32.5], [4.0, 9.25, 43.56], [2.0, 8.09, 42.4], [2.0, 10.4, 41.23], [1.99, 8.09, 39.89], [3.99, 9.24, 38.67], [2.0, 8.09, 37.42], [2.0, 10.41, 36.14], [2.0, 8.1, 34.94], [3.99, 9.22, 33.55], [1.94, 8.14, 32.5], [2.0, 12.71, 43.56], [7.99, 11.55, 42.4], [7.99, 0.01, 41.23], [7.99, 11.56, 39.89], [2.0, 12.71, 38.67], [7.99, 11.55, 37.42], [7.99, 0.03, 36.14], [7.99, 11.56, 34.95], [2.0, 12.7, 33.61], [7.99, 11.59, 32.5], [7.99, 9.25, 43.56], [6.0, 8.09, 42.4], [5.99, 10.4, 41.23], [5.99, 8.09, 39.89], [7.99, 9.24, 38.67], [5.99, 8.09, 37.42], [5.99, 10.41, 36.14], [5.98, 8.1, 34.94], [7.99, 9.27, 33.64], [6.05, 8.14, 32.5], [5.99, 12.71, 43.56], [4.0, 11.55, 42.4], [4.0, 0.01, 41.23], [3.99, 11.56, 39.89], [5.99, 12.71, 38.67], [3.99, 11.55, 37.42], [3.99, 0.02, 36.14], [3.99, 11.53, 34.94], [5.99, 12.7, 33.61], [3.99, 11.58, 32.5]], "largest_force_eV_per_A": 0.013}, "notes_on_the_results": {"warnings": ["Alone, the slab of NiSb has rearranged, moving an atom of Ni by 2.7 Å. Its bare levels are that slab's, and the work is measured against it.", "The joined cell is the search's own, and wasn't started again from the lower bare film, so it may not be the lowest. A lower one would have a higher work, and could have another line-up and dipole.", "The comparison with measurements had each search's own bare slabs and joined cell, so it doesn't test a work that is found this way."]}, "run_times": ["structure search with the learned potential PET-MAD and D3 (240 atoms): 768 s on 16 vCPUs (AMD EPYC).", "r²SCAN+rVV10 potentials and edges of a bulk crystal in our DFT code (40 atoms): 21 s on 16 vCPUs (AMD EPYC).", "HSE06 band edges of a bulk crystal in our DFT code (40 atoms): 12 s on 60 vCPUs (AMD EPYC).", "r²SCAN+rVV10 relaxation of a slab in our DFT code, 5 runs (80 to 240 atoms): 63 to 1,369 s each on 16 vCPUs (AMD EPYC, Intel Xeon).", "r²SCAN+rVV10 single point of a slab in our DFT code, 2 runs (240 atoms): 255 to 349 s each on 60 vCPUs (Intel Xeon).", "r²SCAN+rVV10 single point of a slab in our DFT code, 3 runs (80 to 160 atoms): 42 to 198 s each on 16 vCPUs (AMD EPYC).", "r²SCAN+rVV10 relaxation of the film that starts from the table's slab in our DFT code (80 atoms): 255 s on 16 vCPUs (Intel Xeon).", "r²SCAN+rVV10 single point of the film that starts from the table's slab in our DFT code (80 atoms): 183 s on 16 vCPUs (Intel Xeon).", "HSE06 band edges of Zn₃P₂, at listed points and over the zone, in our DFT code (40 atoms): 39 s on 16 vCPUs (AMD EPYC)."]}